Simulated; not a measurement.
{"formula": "Ba2PoO5", "space_group": "C2/c", "property": "effective masses", "method": {"name": "r²SCAN without spin–orbit coupling or phonons, as the bare bands' conductivity masses, averaged over each edge's carriers at 300 K", "program": "The DFT code and BoltzTraP2 26.3.1"}, "notes": ["A carrier's mass is the harmonic mean over directions.", "The distance to the next band is the least at one k-point, among the states within 0.1 eV of the edge.", "Spin–orbit coupling on its heavy atoms can change the masses markedly.", "Coordinates of k are in the reciprocal axes of the conventional cell.", "The remaining notes are on the crystal's structure and ground state.", "Nearly all the compounds of Po from which the hull is built are copies of like elements' compounds, so a missing competing phase is likelier than usual."], "caution": "Some of these results are doubtful; see the notes after them.", "structure": {"cell": {"a": 13.281, "b": 6.229, "c": 7.923, "beta": 123.57}, "sites": [["Ba", "8f", 0.1618, 0.4928, 0.4856], ["Po", "4a", 0, 0, 0], ["O", "4e", 0, 0.8578, 0.25], ["O", "8f", 0.0557, 0.2908, 0.1305], ["O", "8f", 0.1739, 0.0959, 0.6271]], "relaxed_in": "r²SCAN", "starting_structure": "a guess, made by putting other elements into another crystal's structure, with its cell estimated from like compounds, by learned potentials and a fit to DFT's volumes"}, "values": {"electron_mass_mₑ": 0.69, "electron_masses_by_direction_mₑ": {"at 18° from the normal to the ab plane": 0.55, "at 18° from a": 0.72, "along b": 0.88}, "electron_density_of_states_mass_mₑ": 0.66, "effective_density_of_conduction_states_at_300_K_per_cm3": 1.3e+19, "conduction_bottom_at": "Γ", "distance_to_the_next_conduction_band_eV": 1.11, "hole_mass_mₑ": 4.6, "hole_masses_by_direction_mₑ": {"at 3° from c": 2.6, "at 3° from the normal to the bc plane": 7.1, "along b": 7.3}, "hole_density_of_states_mass_mₑ": 8.3, "effective_density_of_valence_states_at_300_K_per_cm3": 6e+20, "valence_top_at": "zone-boundary point k = (0.5, 0.5, 0)", "distance_to_the_next_valence_band_eV": 0.0}, "ground_state": {"method": "r²SCAN", "program": "dft", "energy_above_hull_meV_per_atom": 7, "magnetic_order": "none"}, "notes_on_the_results": {"notes": ["The remaining notes are on the crystal's structure and ground state.", "Spin–orbit coupling narrows the gap in r²SCAN little, if at all. In our tests on such compounds of Pb, Bi or Po, that gap was typically 20 to 30% narrower than HSE06's, which may itself be too wide."], "on_the_method": {"known_error": "We have no test on bands as narrow as its holes', whose masses depend strongly on the functional, and whose real carriers often hop as small polarons, while in our tests the electrons' masses of 12 semiconductors were 8% off HSE06's."}}, "run_times": {"this_property": ["r²SCAN single point with band energies, 5 runs (16 atoms, 36 k-points): from 15 s (bands at 259 k-points) to 41 s (bands at 320 k-points) on 16 vCPUs, summing to 2.4 min.", "BoltzTraP2, band interpolation and Boltzmann transport (16 atoms, 8 bands, 571 irreducible k-points): 7 s on 4 vCPUs (AMD EPYC).", "Together these used 39 vCPU-minutes."]}}